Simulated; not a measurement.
{"material": "amorphous Sb₂₃Si₆Se₆₃.₉S₇.₁", "family": "chalcogenide glasses", "design": {"Ge": 0, "As": 0, "Sb": 23, "Si": 6, "Ga": 0, "chalcogens": {"Se": 90, "S": 10}}, "nominal_atomic_percent": {"Sb": 23, "Si": 6, "Se": 63.9, "S": 7.1}, "method": "One small cell of this glass. Two learned potentials were used, both NEPs fitted to r²SCAN-D3. The second is the first, fitted further with 1,739 structures of Sb with S, Se or Te. The second quenched this cell from the melt, at the density of its own larger glasses. The first's quench, which is also among the runs, only gave the glass's own record its density. r²SCAN-D3 in the DFT code relaxed the atoms without spin, with the volume held, and HSE06 was run on the result. A gap lies between a cell's highest filled and lowest empty levels at Γ. The gap without tail states leaves about four orbitals per hundred atoms out of each band. The formation energy is from the elements' crystals, with no correction. The quench is many orders of magnitude faster than any real melt's, and the glass has no hydrogen or pores, so a deposited film may be denser or lighter. This composition may crystallise or unmix when it is really melted. The potentials' structures are approximate, which can leave the gaps a little too narrow, and the second's haven't been compared with measurements. No glass with Sb and without Ge was compared with measurements.", "check_against_measurements": "None of these values has been checked against measurements.", "atoms_in_the_cell": {"S": 5, "Sb": 18, "Se": 50, "Si": 5}, "shows_crystalline_order": false, "formation_energy_ev_per_atom": -0.179, "r2scan_gap_ev": null, "r2scan_gap_without_tail_states_ev": 1.831, "hse06_gap_ev": null, "hse06_gap_without_tail_states_ev": 2.321, "relaxation": {"converged": true, "largest_force_left_ev_per_angstrom": 0.031}, "structure_from_the_learned_potential": {"cubic_cell_side_angstrom": 13.387, "positions_angstrom": {"S": [[6.758, 0.488, 6.53], [12.886, 10.395, 1.032], [7.707, 6.755, 0.157], [12.222, 6.857, 8.342], [12.666, 0.92, 9.579]], "Sb": [[5.925, 2.894, 7.147], [8.54, 12.256, 13.289], [5.486, 1.386, 0.488], [6.986, 13.112, 8.921], [5.497, 9.301, 12.722], [0.517, 4.917, 12.988], [10.67, 9.505, 11.638], [5.39, 11.643, 5.961], [10.764, 4.034, 1.089], [9.106, 7.515, 3.585], [7.229, 4.503, 12.554], [0.202, 10.955, 5.413], [12.73, 3.17, 4.36], [10.304, 1.159, 10.375], [0.9, 8.849, 2.328], [8.848, 4.987, 7.682], [0.677, 0.294, 12.441], [8.537, 9.012, 7.361]], "Se": [[3.797, 1.862, 4.679], [4.682, 4.812, 12.047], [1.587, 11.769, 10.916], [12.456, 1.012, 7.416], [7.723, 3.934, 5.603], [9.51, 12.857, 8.586], [12.0, 6.275, 0.826], [12.012, 3.289, 6.928], [2.238, 12.773, 0.963], [12.179, 4.264, 10.929], [1.779, 7.924, 6.518], [6.457, 0.074, 2.516], [7.922, 9.43, 4.876], [6.65, 3.476, 1.469], [13.074, 2.83, 1.031], [6.321, 9.887, 1.759], [4.016, 8.431, 6.077], [7.489, 1.007, 12.163], [0.042, 7.871, 11.405], [6.392, 10.561, 8.167], [2.246, 0.32, 5.587], [4.674, 6.682, 10.669], [4.254, 7.499, 3.954], [2.87, 9.14, 13.289], [10.533, 12.21, 3.206], [4.326, 5.199, 4.461], [1.703, 9.268, 8.466], [2.357, 2.301, 11.995], [3.511, 1.625, 10.087], [10.413, 4.102, 3.653], [12.127, 8.983, 4.288], [2.526, 2.477, 2.779], [0.649, 5.413, 4.444], [10.88, 12.887, 12.31], [5.014, 11.764, 11.994], [2.324, 2.671, 8.347], [4.941, 11.649, 2.423], [3.34, 12.549, 7.313], [1.994, 4.831, 9.137], [11.572, 10.289, 9.28], [4.065, 5.751, 8.608], [7.556, 3.215, 9.185], [2.11, 10.617, 3.729], [12.646, 12.923, 3.959], [9.664, 9.07, 1.545], [9.796, 7.093, 11.017], [2.662, 5.901, 1.305], [8.19, 10.444, 11.421], [6.999, 6.606, 2.239], [7.12, 6.929, 7.886]], "Si": [[13.057, 8.589, 9.243], [11.884, 6.433, 10.431], [2.907, 11.356, 12.715], [11.361, 10.224, 2.486], [2.457, 4.744, 3.213]]}}, "structure_relaxed_by_dft": {"cubic_cell_side_angstrom": 13.387, "positions_angstrom": {"S": [[6.458, 13.273, 6.292], [12.913, 10.32, 1.461], [8.484, 6.665, 0.321], [11.839, 6.75, 8.1], [12.472, 0.486, 8.793]], "Sb": [[5.016, 2.013, 6.209], [8.731, 12.25, 13.125], [6.035, 1.532, 0.54], [6.806, 0.222, 8.882], [5.044, 9.432, 12.993], [1.016, 5.27, 13.04], [10.363, 9.272, 11.596], [5.138, 11.008, 6.305], [11.323, 4.172, 0.997], [9.066, 7.611, 3.454], [8.181, 4.441, 12.587], [0.258, 11.906, 5.705], [13.353, 3.149, 4.312], [10.487, 0.951, 10.212], [0.807, 8.925, 3.084], [8.302, 4.064, 6.863], [0.695, 0.914, 12.201], [8.293, 8.39, 7.513]], "Se": [[3.269, 1.495, 4.306], [5.581, 4.55, 12.552], [1.337, 12.155, 10.786], [11.427, 1.617, 7.177], [6.943, 3.066, 4.859], [9.184, 12.801, 8.557], [12.395, 6.513, 0.87], [12.638, 3.607, 6.827], [1.749, 13.064, 0.831], [12.126, 4.141, 10.794], [1.361, 7.704, 6.548], [6.789, 0.05, 2.522], [8.076, 9.356, 5.105], [7.818, 3.169, 1.443], [0.353, 3.128, 1.031], [5.755, 9.919, 2.08], [3.695, 7.981, 6.658], [7.637, 0.855, 11.843], [13.113, 7.807, 11.046], [6.375, 10.002, 8.376], [2.247, 0.04, 6.832], [4.916, 6.339, 11.168], [4.309, 7.981, 4.409], [2.416, 9.46, 13.309], [10.687, 12.519, 3.475], [4.904, 5.691, 4.281], [0.876, 9.591, 7.91], [2.867, 2.429, 12.067], [3.7, 2.099, 9.929], [10.986, 3.907, 3.581], [12.024, 9.16, 4.588], [3.613, 2.917, 2.432], [1.215, 5.462, 4.353], [11.106, 12.579, 12.108], [4.779, 11.86, 12.16], [1.981, 2.946, 8.567], [4.9, 12.026, 2.664], [3.484, 11.884, 8.108], [1.861, 5.148, 9.393], [10.994, 10.183, 9.201], [4.107, 5.775, 9.056], [7.073, 2.89, 8.835], [2.145, 10.82, 4.321], [12.854, 0.043, 3.66], [9.389, 9.654, 1.861], [9.503, 6.904, 10.737], [3.061, 6.172, 1.145], [7.948, 10.326, 11.54], [7.04, 6.754, 2.018], [6.845, 6.196, 7.296]], "Si": [[12.539, 8.572, 8.972], [11.631, 6.188, 10.211], [2.532, 11.635, 12.636], [11.304, 10.411, 2.807], [3.066, 5.049, 3.093]]}}, "notes_on_the_results": {"why_null": "Values of r2scan_gap_ev and hse06_gap_ev that aren't known to be sound are left out."}, "run_times": ["the first learned potential's quench at 0.5 K/ps in LAMMPS, 4 melts to a run, 4 runs (399 to 401 atoms): 5,078 to 8,883 s each on 4 vCPUs (AMD EPYC, Intel Xeon).", "the second learned potential's quench at 0.5 K/ps in LAMMPS, 16 melts to a run: 7,215 s on 16 vCPUs (AMD EPYC).", "the second learned potential's quench of small cells in LAMMPS, 6 cells to a run: 120 s on 8 vCPUs (AMD EPYC).", "r²SCAN-D3 relaxation of the atoms in the DFT code, 6 cells to a run: 790 s on 16 vCPUs (Intel Xeon).", "HSE06 single point, 6 cells to a run: 418 s on 16 vCPUs (Intel Xeon).", "r²SCAN-D3 single point, 6 cells to a run: 90 s on 16 vCPUs (Intel Xeon)."]}